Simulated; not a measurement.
{"formula": "Mo3MnB3", "space_group": "Cmcm", "property": "Bader charges", "method": {"name": "r²SCAN, with Bader's analysis of the density", "program": "our DFT code", "known_error": "In our tests on over 100 crystals, our DFT code's and VASP's mean charges of an element differed by 0.01 e in the median, and by about 0.3 e at most, in perchlorates, where our DFT code's match a calculation with all the electrons."}, "notes": ["Sites are numbered by element in the order of the structure's list, and are given only where an element's atoms differ by 0.05 e or more.", "A Bader charge is not an oxidation state: in a salt it's usually smaller, and in an alloy it also counts how the atoms share the space.", "Our own script averages the atoms' charges, and gives any maximum of the density on a bond between two like atoms of a non-metal or metalloid to those atoms.", "Electrons between the atoms, as in an electride, count as an atom's unless the density has a maximum there.", "The remaining notes are on the crystal's structure and ground state.", "A non-collinear magnetic order, of which none was calculated, may be lower.", "r²SCAN can give a metal moments that are too large, or that the real one lacks, and can choose the wrong order."], "caution": "The crystal's structure or ground state is in some doubt; see the notes after the results.", "structure": {"cell": {"a": 3.152, "b": 8.504, "c": 10.929}, "sites": [["Mo", "4c", 0, 0.0058, 0.25], ["Mo", "8f", 0, 0.2942, 0.1088], ["Mn", "4a", 0, 0, 0], ["B", "4c", 0, 0.7129, 0.25], ["B", "8f", 0, 0.4059, 0.6077]], "relaxed_in": "r²SCAN", "starting_structure": "a guess, made by putting other elements into another crystal's structure, and relaxing or resizing it with learned potentials"}, "values": {"mean_charges_e": {"Mo": 0.73, "Mn": 0.33, "B": -0.84}, "charges_of_unlike_sites_e": {"B1": -0.78, "B2": -0.87}, "mean_basin_volumes_Å3": {"Mo": 12.8, "Mn": 9.7, "B": 8.5}}, "ground_state": {"method": "r²SCAN", "program": "our DFT code", "energy_above_hull_meV_per_atom": 53, "magnetic_order": "ferromagnetic", "kind_of_order_is_decided_in_this_method": false}, "notes_on_the_results": {"notes": ["The remaining notes are on the crystal's structure and ground state.", "The magnetic order is undecided, since the lowest states are too close to rank with confidence."]}, "run_times": {"this_property": ["Our DFT code, r²SCAN single point with Bader charges (14 atoms, 648 k-points, spin-polarised): 48 s on 16 vCPUs (AMD EPYC)."]}}